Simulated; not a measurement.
{"material": "amorphous Si₄₂Y₃₀Al₂₈ oxynitride with 11% N", "family": "silicate, aluminate and oxynitride glasses", "design": {"Al": 28, "Mg": 0, "Sr": 0, "La": 0, "Y": 30, "Sc": 0, "Ta": 0, "Ti": 0, "nitrogen": 11}, "nominal_atomic_percent": {"Si": 16.02, "Y": 11.45, "Al": 10.68, "O": 55.04, "N": 6.8}, "method": "One small cell of this glass, which a learned potential quenched from the melt. r²SCAN in the DFT code relaxed the atoms without spin, in a cell whose volume the potential had set, and HSE06 was run on the result. A gap lies between a cell's highest filled and lowest empty levels at Γ, so tail and defect states count. The formation energy is from the elements' crystals and O₂ and N₂ molecules, with no correction. The quench is many orders of magnitude faster than any real melt's, and the glass has no hydrogen or pores, so a deposited film may be denser or lighter. This composition may crystallise, unmix or lose nitrogen when it is really melted.", "check_against_measurements": "None of these values has been checked against measurements.", "atoms_in_the_cell": {"Al": 9, "N": 6, "O": 44, "Si": 13, "Y": 9}, "shows_crystalline_order": false, "formation_energy_ev_per_atom": -3.004, "r2scan_gap_ev": 3.574, "hse06_gap_ev": 4.485, "relaxation": {"converged": true, "steps": 7, "energy_change_ev": -0.122, "largest_force_left_ev_per_angstrom": 0.039}, "structure_from_the_learned_potential": {"cubic_cell_side_angstrom": 10.148, "positions_angstrom": {"Al": [[1.327, 7.443, 3.86], [10.103, 8.1, 9.619], [5.208, 10.122, 7.673], [9.711, 8.98, 2.535], [7.13, 6.999, 0.805], [5.592, 4.624, 9.252], [1.537, 3.262, 2.132], [4.669, 1.014, 0.16], [7.288, 9.302, 9.36]], "N": [[2.453, 4.47, 0.88], [10.093, 4.876, 7.247], [3.832, 4.704, 8.659], [6.822, 2.539, 4.753], [0.095, 4.415, 1.857], [7.787, 3.107, 2.117]], "O": [[5.698, 6.054, 0.182], [3.551, 9.781, 0.464], [1.485, 1.563, 1.679], [10.052, 7.413, 7.846], [6.506, 8.807, 0.699], [9.019, 2.988, 9.874], [7.901, 4.752, 4.375], [3.595, 9.698, 7.96], [6.361, 8.736, 7.765], [2.292, 6.363, 7.08], [3.609, 2.276, 9.842], [2.812, 7.95, 4.751], [0.682, 6.645, 0.177], [1.327, 9.293, 9.196], [6.183, 3.191, 10.107], [9.803, 2.08, 7.12], [8.139, 5.369, 0.433], [9.917, 7.275, 2.854], [5.792, 1.108, 6.568], [8.531, 0.324, 8.944], [5.617, 1.324, 1.628], [5.191, 3.897, 2.361], [3.326, 7.435, 9.26], [1.891, 3.344, 6.238], [4.893, 6.57, 7.228], [2.09, 6.436, 2.51], [7.068, 7.17, 2.579], [4.455, 8.25, 2.854], [4.876, 0.549, 4.055], [4.279, 2.839, 5.337], [6.704, 4.353, 7.832], [5.93, 0.625, 9.132], [2.418, 3.545, 3.608], [5.498, 8.291, 5.323], [1.455, 3.079, 8.777], [9.508, 2.522, 4.109], [2.131, 1.219, 4.754], [7.328, 6.653, 6.351], [8.23, 7.701, 9.55], [8.488, 9.578, 3.691], [0.394, 6.815, 5.295], [1.019, 9.318, 3.514], [9.771, 9.342, 0.864], [4.73, 6.018, 4.297]], "Si": [[5.468, 1.655, 5.065], [6.175, 2.904, 1.595], [8.823, 3.993, 1.041], [6.052, 7.568, 6.684], [4.313, 7.597, 4.354], [3.509, 6.269, 8.113], [2.927, 9.03, 9.27], [0.667, 3.368, 7.312], [1.185, 5.643, 1.316], [0.685, 6.365, 6.854], [8.062, 3.191, 3.827], [2.828, 3.655, 9.566], [2.653, 2.748, 4.967]], "Y": [[10.084, 0.798, 5.015], [4.257, 5.77, 2.001], [2.918, 0.095, 2.908], [8.397, 6.788, 4.246], [8.435, 5.797, 8.352], [0.287, 1.097, 9.937], [7.588, 2.174, 8.301], [6.39, 9.438, 2.753], [5.963, 4.565, 5.551]]}}, "structure_relaxed_by_dft": {"cubic_cell_side_angstrom": 10.148, "positions_angstrom": {"Al": [[1.329, 7.421, 3.859], [10.113, 8.101, 9.616], [5.211, 10.115, 7.653], [9.707, 8.976, 2.546], [7.149, 6.981, 0.8], [5.614, 4.628, 9.236], [1.542, 3.286, 2.143], [4.69, 1.023, 0.155], [7.294, 9.288, 9.355]], "N": [[2.454, 4.481, 0.884], [10.118, 4.899, 7.278], [3.845, 4.702, 8.67], [6.74, 2.536, 4.657], [0.093, 4.438, 1.873], [7.782, 3.139, 2.116]], "O": [[5.72, 6.052, 0.165], [3.562, 9.801, 0.474], [1.474, 1.584, 1.689], [10.044, 7.444, 7.827], [6.502, 8.802, 0.687], [9.041, 2.968, 9.897], [7.915, 4.697, 4.432], [3.607, 9.678, 7.964], [6.369, 8.733, 7.759], [2.291, 6.398, 7.129], [3.627, 2.286, 9.858], [2.805, 7.908, 4.763], [0.667, 6.646, 0.162], [1.351, 9.281, 9.215], [6.212, 3.184, 10.084], [9.817, 2.091, 7.136], [8.154, 5.361, 0.404], [9.921, 7.279, 2.864], [5.787, 1.066, 6.514], [8.54, 0.305, 8.925], [5.652, 1.328, 1.613], [5.158, 3.894, 2.299], [3.342, 7.432, 9.307], [1.88, 3.376, 6.242], [4.882, 6.587, 7.252], [2.091, 6.453, 2.492], [7.108, 7.176, 2.567], [4.464, 8.226, 2.861], [4.812, 0.542, 4.024], [4.249, 2.816, 5.353], [6.716, 4.342, 7.812], [5.939, 0.633, 9.107], [2.424, 3.577, 3.612], [5.451, 8.308, 5.345], [1.466, 3.079, 8.789], [9.477, 2.468, 4.118], [2.102, 1.248, 4.746], [7.295, 6.657, 6.325], [8.247, 7.709, 9.56], [8.486, 9.579, 3.699], [0.397, 6.818, 5.305], [1.022, 9.315, 3.517], [9.776, 9.35, 0.873], [4.743, 6.013, 4.289]], "Si": [[5.417, 1.638, 5.033], [6.178, 2.914, 1.578], [8.835, 4.01, 1.047], [6.028, 7.571, 6.681], [4.301, 7.582, 4.357], [3.516, 6.273, 8.151], [2.95, 9.025, 9.288], [0.676, 3.382, 7.332], [1.186, 5.656, 1.309], [0.696, 6.385, 6.863], [8.047, 3.165, 3.822], [2.836, 3.661, 9.58], [2.631, 2.775, 4.968]], "Y": [[10.085, 0.77, 5.041], [4.251, 5.763, 1.967], [2.868, 0.12, 2.9], [8.415, 6.737, 4.234], [8.435, 5.815, 8.339], [0.303, 1.095, 9.947], [7.596, 2.194, 8.384], [6.391, 9.417, 2.736], [5.95, 4.55, 5.546]]}}, "run_times": ["a learned potential's quench at 7 K/ps in LAMMPS, 4 melts to a run, 4 runs (401 atoms): 3,252 to 3,910 s each on 4 vCPUs (AMD EPYC, Intel Xeon).", "a learned potential's quench of 6 small cells in LAMMPS (79 atoms): 222 s on 4 vCPUs (AMD EPYC).", "r²SCAN relaxation, 6 runs (76 to 81 atoms): 20 to 32 s each on 16 vCPUs (AMD EPYC, Intel Xeon).", "r²SCAN single point, 6 runs (76 to 81 atoms): 5 to 27 s each on 16 vCPUs (AMD EPYC, Intel Xeon).", "HSE06 single point, 6 runs (76 to 81 atoms): 13 to 36 s each on 16 vCPUs (AMD EPYC, Intel Xeon)."]}